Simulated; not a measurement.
{"property": "nucleation of a metal on a surface: a small cluster, flat against heaped", "metal": "Ir", "atoms": 3, "substrate": "bare MgO(100)", "series": ["Ir clusters on bare MgO(100), by the number of atoms", "Clusters of 3 atoms on bare MgO(100), by the metal", "Clusters of 3 Ir atoms, by the substrate"], "slab": "The slab was cut from the bulk crystal, with 3 planes, of which the lowest is held. Its back is bare and relaxed. Its cell has 96 atoms.", "method": "Plane-wave PAW DFT, with a dipole correction, a 2×2 k-mesh shifted off Γ and 0.03 eV of Gaussian smearing, from which the energies are extrapolated to none. r²SCAN+rVV10 (cutoff 570 eV) chose the structures. PBEsol (510 eV) and rev-vdW-DF2 (510 eV) relaxed those again wherever they give a value, with no wider search. All are on r²SCAN+rVV10's lattice. In the DFT code each final energy had a search for lower electronic states with collinear spins, which doesn't try every magnetic order. There is no spin–orbit, zero-point or thermal term, and no vibrations were calculated. The free atom is in each method's lowest state, which needn't be the real atom's.", "search": "The learned potentials PET-MAD-S v1.6.0 and PET-OMat-S v1.0.0 (with D3) and a third one relaxed 370 random, grown and altered starts, and any that split or came within 4.3 Å of its periodic image was dropped. r²SCAN+rVV10 at 450 eV on a 1×1 k-mesh shifted off Γ began to relax 18 of their low structures, and went on with 3, of which 2 had the full settings. A potential also chose some of the relaxations' steps, but every structure here ends on DFT's own forces (at most 0.06 eV/Å, or 0.08 in the other relaxed methods).", "definitions": "A cluster is heaped if an atom sits on top of others, or stands over 1.2 Å above one and clearly further from the slab, so an upright one counts. Any other is called flat, and can be tilted, puckered or even three-dimensional. Either may be a saddle. One under which a bond of the slab has parted counts apart, as reacted. Reactions, alloying and defects weren't searched for. But for their difference, the energies are of the lower of flat and heaped, and a positive binding is a gain.", "known_errors": "This method missed our own marks against measurements. In r²SCAN+rVV10, dimers' binding on metals had a median error of 47% (0.09 eV; always guessing the measured median gives 34%), too strong in 6 of 14, with the right sign in 10 of 11 changes over 0.1 eV. Lone atoms' binding, nearly all on metals, had a median error of 26% (0.53 eV; always guessing the measured median gives 15%), too strong in 21 of 26, with the right sign in 48 of 62 changes over 0.1 eV. Whether the flat cluster of six is the lower gave the observed wetting in 50 of 59 pairs, and wrongly said 'wets' in 9 and 'does not wet' in 0, while guessing that metals alone are wetted gets 50. No nitride, silica or passivated face was among these. A search of twice the effort from another seed, on 25 random pairs of this sort, ended over 0.1 eV lower for 8 of 129 structures and as much higher for 1 (by at most 1.2 eV, or 11% of that one's binding against free atoms). It found 6 forms that the first hadn't, and missed 3. With a denser mesh (and a metal one layer thicker) or a wider sheet, the binding per atom of 12 clusters of four against free atoms moved by at most 0.09 eV (2%). Heaped less flat moved by at most 0.11 eV (10% of its mean size), but for one case whose new search missed the lowest heap, by 2.0 eV.", "energies_eV": {"heaped less flat, for the whole cluster (positive if flat is lower)": {"r²SCAN+rVV10": -0.68, "PBEsol": -0.44, "rev-vdW-DF2": -0.52}, "binding per atom, against lone adatoms": {"r²SCAN+rVV10": 1.97, "PBEsol": 2.2, "rev-vdW-DF2": 1.99}, "binding of the last atom, against a lone adatom": {"r²SCAN+rVV10": 3.41, "PBEsol": 3.77, "rev-vdW-DF2": 3.38}, "energy per atom over the bulk metal": {"r²SCAN+rVV10": 3.53, "PBEsol": 3.77, "rev-vdW-DF2": 3.54}, "binding per atom, against free atoms": {"r²SCAN+rVV10": 4.05, "PBEsol": 4.61, "rev-vdW-DF2": 4.17}}, "agreement_on_the_sign": {"heaped less flat, for the whole cluster (positive if flat is lower)": "all 3 methods agree", "binding per atom, against lone adatoms": "all 3 methods agree"}, "structures_in_r²SCAN+rVV10": {"surface_cell_ang": [[11.87, 0.0], [0.0, 11.87]], "flat": {"shape": "a line", "raised_atoms": 0, "distances_between_neighbours_ang": [2.34, 2.34], "each_atom's_nearest_in_the_slab_ang": ["O 2.07", "O 2.01", "O 2.07"], "heights_over_the_clean_slab's_highest_atom_but_H_ang": [2.05, 1.89, 2.05], "largest_move_of_a_slab_atom_but_H_ang": 0.17, "bader_charge_e": -0.83, "atoms'_Hirshfeld_moments_muB": [1.0, 0.8, 1.0], "moment_of_the_cell_muB": 3.0, "highest_filled_and_lowest_empty_level_on_the_mesh_from_the_vacuum_eV": [-4.43, -3.58], "binding_within_the_cluster_lifted_off_and_frozen_eV": 7.3, "binding_of_that_frozen_cluster_to_the_slab_eV": 4.16, "distance_to_its_periodic_image_ang": 7.2, "atoms_from_its_middle_ang": ["Ir 0.00 -2.33 0.05", "Ir 0.00 0.00 -0.11", "Ir 0.00 2.33 0.05"], "nearest_slab_atoms_ang": ["O 0.00 0.00 -2.11", "O 0.00 -3.03 -1.90", "O 0.00 3.03 -1.90", "Mg -1.63 -1.48 -1.95", "Mg 1.63 -1.48 -1.95", "Mg 1.63 1.48 -1.95", "Mg -1.63 1.48 -1.95", "Mg -1.53 -4.48 -2.00", "Mg -1.53 4.48 -2.00", "Mg 1.53 4.48 -2.00", "Mg 1.53 -4.48 -2.00"]}, "heaped": {"shape": "planar", "raised_atoms": 1, "distances_between_neighbours_ang": [2.35, 2.35, 2.51], "each_atom's_nearest_in_the_slab_ang": ["Mg 4.31", "O 2.08", "O 2.08"], "heights_over_the_clean_slab's_highest_atom_but_H_ang": [4.05, 2.07, 2.07], "largest_move_of_a_slab_atom_but_H_ang": 0.15, "bader_charge_e": -0.5, "atoms'_Hirshfeld_moments_muB": [1.7, 1.5, 1.5], "moment_of_the_cell_muB": 5.0, "highest_filled_and_lowest_empty_level_on_the_mesh_from_the_vacuum_eV": [-4.42, -3.7], "binding_within_the_cluster_lifted_off_and_frozen_eV": 7.9, "binding_of_that_frozen_cluster_to_the_slab_eV": 4.24, "distance_to_its_periodic_image_ang": 9.4, "atoms_from_its_middle_ang": ["Ir 0.00 -0.02 1.32", "Ir -1.25 0.01 -0.66", "Ir 1.25 0.01 -0.66"], "nearest_slab_atoms_ang": ["O -1.57 0.01 -2.71", "O 1.57 0.01 -2.71", "Mg 0.00 1.62 -2.69", "Mg 0.00 -1.60 -2.69", "Mg -3.02 -1.52 -2.75", "Mg -3.02 1.54 -2.75", "Mg 3.02 -1.52 -2.75", "Mg 3.02 1.54 -2.75"]}}, "lone_adatom": {"binding_against_the_free_atom_eV": {"r²SCAN+rVV10": 2.08, "PBEsol": 2.41, "rev-vdW-DF2": 2.18}, "in_r²SCAN+rVV10": {"each_atom's_nearest_in_the_slab_ang": ["O 1.98"], "heights_over_the_clean_slab's_highest_atom_but_H_ang": [1.96], "largest_move_of_a_slab_atom_but_H_ang": 0.08, "bader_charge_e": -0.35, "atoms'_Hirshfeld_moments_muB": [1.0], "moment_of_the_cell_muB": 1.0, "highest_filled_and_lowest_empty_level_on_the_mesh_from_the_vacuum_eV": [-4.47, -3.38]}}, "free_atom's_unpaired_electrons": {"r²SCAN+rVV10": 3.0, "PBEsol": 3.0, "rev-vdW-DF2": 3.0, "HSE06+D3(BJ)": 3.0}, "bulk_metal_cohesive_energy_eV": {"r²SCAN+rVV10": 7.58, "PBEsol": 8.38, "rev-vdW-DF2": 7.71}, "clean_slab_in_r²SCAN+rVV10": {"band_edges_from_the_vacuum_on_a_2x2_mesh_through_Gamma_eV": [-5.46, -1.36]}, "other_runs": "Those of the lone adatom, the clean slab and the other references are in this pair's record of two atoms, and each smaller cluster's in its own.", "run_times": ["relaxations with a learned potential, and not DFT, 4 runs (99 atoms): 1 to 14 s each on one shared H100.", "search for a cluster's structures on the learned potential PET-MAD-S v1.6.0 (99 atoms): 669 s on 8 vCPUs (AMD EPYC).", "search for a cluster's structures on the learned potential PET-OMat-S v1.0.0 (99 atoms): 500 s on 8 vCPUs (AMD EPYC).", "r²SCAN+rVV10 points of a first look at a cluster, in the DFT code, 7 runs (99 atoms): 167 to 1,121 s each on 8 vCPUs (AMD EPYC, Intel Xeon).", "r²SCAN+rVV10 points of a first look at a cluster (first steps chosen on PET-MAD-S v1.6.0, corrected to them), in the DFT code, 3 runs (99 atoms): 317 to 466 s each on 8 vCPUs (AMD EPYC, Intel Xeon).", "r²SCAN+rVV10 points of a first look at a cluster (first steps chosen on PET-OMat-S v1.0.0, corrected to them), in the DFT code, 8 runs (99 atoms): 294 to 702 s each on 8 vCPUs (AMD EPYC, Intel Xeon).", "r²SCAN+rVV10 points that relax a cluster (first steps chosen on PET-OMat-S v1.0.0, corrected to them), in the DFT code (99 atoms): 101 s on 8 vCPUs (Intel Xeon).", "r²SCAN+rVV10 points that relax a cluster, in the DFT code (99 atoms): 157 s on 8 vCPUs (Intel Xeon).", "r²SCAN+rVV10 points that relax a cluster (first steps chosen on PET-MAD-S v1.6.0, corrected to them), in the DFT code (99 atoms): 96 s on 8 vCPUs (AMD EPYC).", "r²SCAN+rVV10 points that relax a cluster, with the search for lower states (first steps chosen on PET-OMat-S v1.0.0, corrected to them), in the DFT code (99 atoms): 450 s on 16 vCPUs (AMD EPYC).", "r²SCAN+rVV10 points that relax a cluster, with the search for lower states (first steps chosen on PET-MAD-S v1.6.0, corrected to them), in the DFT code (99 atoms): 1,696 s on 16 vCPUs (AMD EPYC).", "PBEsol points that relax a cluster, with the search for lower states (first steps chosen on PET-OMat-S v1.0.0, corrected to them), in the DFT code (99 atoms): 284 s on 16 vCPUs (Intel Xeon).", "rev-vdW-DF2 points that relax a cluster, with the search for lower states (first steps chosen on PET-OMat-S v1.0.0, corrected to them), in the DFT code (99 atoms): 282 s on 16 vCPUs (AMD EPYC).", "r²SCAN+rVV10 single points of a cluster lifted off its slab, with the search for lower states, in the DFT code, 2 runs (3 atoms): 446 to 499 s each on 8 vCPUs (AMD EPYC, Intel Xeon).", "PBEsol points that relax a cluster, with the search for lower states (first steps chosen on PET-MAD-S v1.6.0, corrected to them), in the DFT code (99 atoms): 679 s on 16 vCPUs (AMD EPYC).", "rev-vdW-DF2 points that relax a cluster, with the search for lower states (first steps chosen on PET-MAD-S v1.6.0, corrected to them), in the DFT code (99 atoms): 606 s on 16 vCPUs (Intel Xeon)."]}